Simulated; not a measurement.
{"formula": "BaSbO(BO3)", "space_group": "Pnma", "property": "elastic stiffness", "method": {"name": "r²SCAN, from the stresses under strains of about 1% with the atoms relaxed, at 0 K", "program": "dft", "known_error": "In our tests of r²SCAN on semiconductors and insulators without moments, the bulk modulus was typically 6% from the measured one (167 crystals), and the shear modulus 4%, mostly too high (57)."}, "notes": ["The constants are the independent ones, in Voigt's notation, with x along a and y in the plane of a and b.", "The first three moduli are a polycrystal's, as Hill's means of Reuss's and Voigt's bounds, and they give the sound speeds and the Debye temperature. The hydrostatic bulk modulus is a single crystal's, in the limit of zero pressure. The minimum conductivity is Cahill's estimate of what vibrations alone would carry in the same solid fully disordered, at high temperature, and isn't the crystal's.", "An elastically stable crystal can still have unstable vibrations.", "The values leave out spin–orbit coupling.", "The remaining notes are on the crystal's structure and ground state.", "The gap in r²SCAN is typically 20 to 30% too narrow, by our tests."], "caution": "Some of these results are doubtful; see the notes after them.", "structure": {"cell": {"a": 8.662, "b": 5.076, "c": 9.824}, "sites": [["Ba", "4c", 0.0063, 0.25, 0.1883], ["Sb", "4c", 0.1964, 0.25, 0.5523], ["B", "4c", 0.298, 0.25, 0.9511], ["O", "4c", 0.3036, 0.25, 0.0908], ["O", "4c", 0.4132, 0.25, 0.5802], ["O", "8d", 0.2061, 0.5101, 0.3856]], "relaxed_in": "r²SCAN", "starting_structure": "a guess, made by putting other elements into another crystal's structure, and relaxing or resizing it with learned potentials"}, "values": {"bulk_modulus_GPa": 54.0, "shear_modulus_GPa": 26.2, "young_modulus_GPa": 67.5, "poisson_ratio": 0.29, "elastically_stable": true, "elastic_constants_GPa": {"C11": 71.3, "C12": 17.7, "C13": 36.8, "C22": 197, "C23": 23.7, "C33": 88.4, "C44": 11.2, "C55": 30.3, "C66": 20.3}, "density_g_per_cm3": 5.13, "hydrostatic_bulk_modulus_GPa": 50.9, "bulk_modulus_bounds_GPa": [50.9, 57.1], "shear_modulus_bounds_GPa": [21.3, 31.0], "universal_anisotropy_index": 2.4, "bulk_over_shear_modulus": 2.06, "young_moduli_along_x_y_z_GPa": [55.7, 190, 68.3], "linear_compressibilities_along_x_y_z_per_TPa": [9.95, 3.42, 6.25], "longitudinal_sound_speed_km_per_s": 4.16, "transverse_sound_speed_km_per_s": 2.26, "mean_sound_speed_km_per_s": 2.52, "debye_temperature_K": 301, "minimum_lattice_thermal_conductivity_W_per_m_K": 0.78}, "ground_state": {"method": "r²SCAN", "program": "dft", "energy_above_hull_meV_per_atom": 0, "magnetic_order": "none"}, "notes_on_the_results": {"notes": ["The crystal is so anisotropic that its polycrystal's shear modulus, and what follows from that, is only a rough guide."]}, "run_times": {"this_property": ["r²SCAN relaxation in a fixed cell for the elastic constants, 7 runs (28 atoms, 54 k-points): from 21 s (1 step) to 81 s (7 steps) on 16 vCPUs (Intel Xeon), summing to 5.5 min."]}}